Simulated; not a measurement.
{"material": "Ia-3 Lu₂O₃(110) on F-43m ZnSe(110)", "family": "junctions of semiconductors and insulators", "design": {"substrate": "ZnSe", "film": "Lu2O3", "fit": 1}, "method": "One abrupt interface between two stoichiometric slabs in vacuum, at 0 K, with the film strained to the substrate. Indices are on the axes of each space group's standard setting. Each crystal was relaxed beforehand in r²SCAN+rVV10 in VASP. The learned potential PET-MAD ranked its faces and endings, and with D3 chose the arrangement, and but for magnetic metals and some other magnets set the film's thinning and inner displacements and each slab's far face, which DFT holds as they are. r²SCAN+rVV10 in our DFT code (PAW, 480 eV, dipole correction) relaxed up to 6 Å on each side of the interface, and the same atoms of each slab alone, for up to three pairs of endings. The values are those of the pair with the highest work of separation less the cost of its two cuts, which is the potential's less what the bare slabs gain in DFT. Band edges are those of the unstrained bulk crystals in HSE06, plus any spin–orbit shift from r²SCAN in VASP, lined up by the atoms' potentials in each slab's middle, and followed to the interface along any field there.", "check_against_measurements": {"summary": "The valence offsets were compared with published measurements on 103 pairs, whatever face was measured, and the conduction offsets on 40, many of them derived from measured gaps. They were 0.91 and 0.93 eV off (root mean square). Half of the valence offsets were within 0.38 eV, but 19 missed by over 1 eV, and the worst by 3.9 eV. Sorted afterwards, those with a face that is said to be made neutral by a partly filled plane, or with a warning of a field, did no better than predicting no change, and those with a gap of over 6 eV were about 1.2 eV off. The work and the dipole are unchecked. About a fifth of the library was added after this comparison: most of its magnets, ordered alloys and semimetals, every crystal of over 24 atoms, and those with Pr, Nd or a noble gas.", "properties": {"valence offset": {"bar": "missed, with a mean error in a change of 0.92 eV, against a bar of 0.35 and 1.76 for predicting no change", "least_change_taken_as_resolved": "0.95 eV"}, "conduction offset": {"bar": "missed, with a mean error in a change of 0.70 eV, against a bar of 0.35 and 1.42 for predicting no change", "least_change_taken_as_resolved": "0.95 eV"}}}, "warnings": ["The 4f electrons of Lu are held in the core, as for a trivalent atom, by pslibrary's PAW files with an added f projector that was set by agreement with VASP.", "Only those faces of Lu₂O₃ that have small cells were tried, so it may have one of lower energy.", "Nothing tests how far the two crystals would react in time, or whether this interface could be grown. Other faces, endings or oxygen contents can give very different values."], "caution": "Some of these results are doubtful; see the notes after them.", "substrate": {"formula": "ZnSe", "space_group": "F-43m", "face": "(110)", "cells_in_the_ending": 1, "outer_planes_before_relaxing": "ZnSe, ZnSe at 2.0 Å", "on_the_relaxed_bare_face": "each element's outermost atom lies at a depth of 0.0 Å for Se and 0.6 Å for Zn", "hse06_gap_eV": 2.34, "r2scan_rvv10_gap_without_spin_orbit_coupling_eV": 1.87, "spin_orbit_coupling_included": true, "bare_ionisation_energy_eV": 6.18, "bare_electron_affinity_eV": 3.84}, "film": {"formula": "Lu2O3", "space_group": "Ia-3", "face": "(110)", "cells_in_the_ending": 1, "outer_planes_before_relaxing": "Lu₃O₃, LuO₃ at 0.4 Å, LuO₃ at 1.8 Å, Lu₃O₂ at 2.2 Å", "on_the_relaxed_bare_face": "each element's outermost atom lies at a depth of 0.0 Å for O and 0.1 Å for Lu", "note": "The lattice lengths are the unstrained crystal's, and the bare levels the strained film's.", "hse06_gap_eV": 5.72, "r2scan_rvv10_gap_without_spin_orbit_coupling_eV": 4.64, "spin_orbit_coupling_included": true, "bare_ionisation_energy_eV": 5.96, "bare_electron_affinity_eV": 0.25}, "fit": "2 cells of Lu₂O₃(110) on 6 of ZnSe(110), with [001] along [1-1-1], in 135.2 Å² and 320 atoms; the film is strained by −4.5% and −4.5% in the plane and +4.4% along its normal", "values": {"valence_offset_eV": -1.38, "conduction_offset_eV": 1.99, "work_of_separation_J_per_m2": 0.7, "shortest_distance_across_A": 1.93, "interface_dipole_eV": -1.6, "alignment": "straddling (type I), with the lower conduction edge in ZnSe and the higher valence edge in ZnSe"}, "standard_errors": {}, "definitions": {"valence_offset_eV": "The film's valence edge less the substrate's.", "conduction_offset_eV": "The film's conduction edge less the substrate's.", "work_of_separation_J_per_m2": "The energy to part the interface into two relaxed slabs, with the film still strained.", "shortest_distance_across_A": "The shortest distance between an atom of the substrate and one of the film.", "interface_dipole_eV": "How far joining raises the film's levels against the substrate's, from where a common vacuum level puts them."}, "search": ["the learned potential PET-MAD, with D3's dispersion, relaxed 64 placings of 2 pairs of endings, and has a work of separation of 0.76 J/m² for this one", "ZnSe ends, before relaxing and in one cell of its face, in ZnSe, ZnSe at 2.0 Å", "Lu₂O₃ ends, before relaxing and in one cell of its face, in Lu₃O₃, LuO₃ at 0.4 Å, LuO₃ at 1.8 Å, Lu₃O₂ at 2.2 Å"], "other_endings": ["in the same DFT with Lu₂O₃ ending in LuO₃, Lu₃O₂ at 0.4 Å, O at 0.6 Å, Lu₃O₃ at 2.0 Å, which ranks 0.02 J/m² behind: valence offset −1.59 eV, conduction offset +1.79 eV, dipole −1.57 eV and work of separation 0.68 J/m², with a bare ionisation energy of 6.19 eV for Lu₂O₃ and O–Zn nearest across (its joined cell's furthest atom, of Zn, moved 1.05 Å)"], "bonding": "shortest distance across 1.93 Å (O–Zn, the film's atom first); contacts within 1.17 times their covalent radii and 0.7 Å of both atoms' shortest: O–Zn 2.2 per nm² at 1.93–1.96 Å, Lu–Se 6.7 per nm² at 2.86–3.58 Å, Lu–Zn 1.5 per nm² at 3.18–3.50 Å", "structure": {"cell_A": [[7.983, 5.645, 0.0], [-7.983, 11.289, 0.0], [0.0, 0.0, 51.2]], "symbols": "Zn Se Zn Se Zn Se Zn Se Zn Se Zn Se Zn Se Zn Se Zn Se Zn Se Zn Se Zn Se Zn Se Zn Se Zn Se Zn Se Zn Se Zn Se Zn Se Zn Se Zn Se Zn Se Zn Se Zn Se Zn Se Zn Se Zn Se Zn Se Zn Se Zn Se Zn Se Zn Se Zn Se Zn Se Zn Se Zn Se Zn Se Zn Se Zn Se Zn Se Zn Se Zn Se Zn Se Zn Se Zn Se Zn Se Zn Se Zn Se Zn Se Zn Se Zn Se Zn Se Zn Se Zn Se Zn Se Zn Se Zn Se Zn Se Zn Se Zn Se O Lu O O Lu Lu O O Lu O Lu O O O Lu Lu O O O Lu O Lu O O Lu Lu O O Lu O Lu O O O Lu Lu O O O Lu O Lu O O Lu Lu O O Lu O Lu O O O Lu Lu O O O Lu O Lu O O Lu Lu O O Lu O Lu O O O Lu Lu O O O Lu O Lu O O Lu Lu O O Lu O Lu O O O Lu Lu O O O Lu O Lu O O Lu Lu O O Lu O Lu O O O Lu Lu O O O Lu O Lu O O Lu Lu O O Lu O Lu O O O Lu Lu O O O Lu O Lu O O Lu Lu O O Lu O Lu O O O Lu Lu O O O Lu O Lu O O Lu Lu O O Lu O Lu O O O Lu Lu O O O Lu O Lu O O Lu Lu O O Lu O Lu O O O Lu Lu O O O Lu", "substrate_atoms": 120, "positions_from_the_learned_potential_A": [[-2.0, 8.88, 7.2], [-0.0, 10.0, 6.57], [3.99, 11.28, 8.63], [-2.0, 7.05, 8.74], [-1.99, 8.48, 10.73], [-3.99, 9.9, 10.69], [-3.99, 5.64, 12.7], [-2.0, 7.06, 12.7], [-2.0, 8.47, 14.7], [-3.99, 9.88, 14.7], [-3.99, 5.64, 16.7], [-2.0, 7.06, 16.7], [-2.0, 8.47, 18.69], [-3.99, 9.88, 18.69], [3.99, 11.28, 20.67], [-1.99, 7.05, 20.69], [-2.01, 8.54, 22.62], [-3.96, 9.95, 22.78], [-4.08, 6.05, 24.17], [-2.0, 7.11, 24.62], [-2.0, 14.53, 7.2], [-0.0, 15.65, 6.57], [-3.99, 11.28, 8.63], [-2.0, 12.7, 8.74], [-1.99, 14.12, 10.73], [3.99, 4.25, 10.69], [-3.99, 11.29, 12.7], [-2.0, 12.7, 12.7], [-2.0, 14.11, 14.7], [3.99, 4.23, 14.7], [-3.99, 11.29, 16.7], [-2.0, 12.7, 16.7], [-2.0, 14.11, 18.69], [3.99, 4.23, 18.69], [-4.0, 11.26, 20.72], [-2.0, 12.65, 20.64], [-2.0, 13.93, 22.69], [4.02, 4.16, 22.62], [-3.99, 11.31, 24.97], [-1.97, 12.66, 24.73], [1.99, 3.24, 7.2], [3.99, 4.36, 6.57], [0.0, 16.92, 8.63], [-5.99, 12.7, 8.74], [2.0, 2.83, 10.73], [0.0, 4.25, 10.69], [0.0, 0.0, 12.7], [2.0, 1.41, 12.7], [2.0, 2.82, 14.7], [0.0, 4.23, 14.7], [0.0, 0.0, 16.7], [2.0, 1.41, 16.7], [2.0, 2.82, 18.69], [0.0, 4.23, 18.69], [7.96, 5.67, 20.62], [1.99, 1.42, 20.68], [1.93, 2.85, 22.66], [0.0, 4.31, 22.85], [-0.06, 0.29, 24.03], [-6.01, 12.62, 24.52], [1.99, 8.88, 7.2], [3.99, 10.0, 6.57], [0.0, 5.63, 8.63], [2.0, 7.05, 8.74], [2.0, 8.48, 10.73], [0.0, 9.9, 10.69], [0.0, 5.64, 12.7], [2.0, 7.06, 12.7], [2.0, 8.47, 14.7], [-0.0, 9.88, 14.7], [0.0, 5.64, 16.7], [2.0, 7.06, 16.7], [2.0, 8.47, 18.69], [-0.0, 9.88, 18.69], [-0.01, 5.61, 20.73], [1.99, 7.02, 20.69], [1.94, 8.44, 22.66], [0.02, 9.89, 22.71], [-0.02, 5.63, 24.99], [1.98, 7.07, 24.75], [-5.99, 8.88, 7.2], [-3.99, 10.0, 6.57], [0.0, 11.28, 8.63], [2.0, 12.7, 8.74], [-5.99, 8.48, 10.73], [0.0, 15.54, 10.69], [0.0, 11.29, 12.7], [2.0, 12.7, 12.7], [2.0, 14.11, 14.7], [0.0, 15.52, 14.7], [0.0, 11.29, 16.7], [2.0, 12.7, 16.7], [2.0, 14.11, 18.69], [0.0, 15.52, 18.69], [0.02, 11.28, 20.68], [2.01, 12.7, 20.67], [-5.93, 8.56, 22.58], [-0.08, 15.43, 22.53], [0.19, 11.31, 24.67], [2.0, 12.98, 24.62], [-2.0, 3.24, 7.2], [-0.0, 4.36, 6.57], [3.99, 5.63, 8.63], [5.99, 7.05, 8.74], [-1.99, 2.83, 10.73], [3.99, 9.9, 10.69], [3.99, 5.64, 12.7], [5.99, 7.06, 12.7], [5.99, 8.47, 14.7], [3.99, 9.88, 14.7], [3.99, 5.64, 16.7], [5.99, 7.06, 16.7], [-2.0, 2.82, 18.69], [3.99, 9.88, 18.69], [4.01, 5.64, 20.64], [5.98, 7.1, 20.73], [-1.96, 2.89, 22.73], [3.96, 9.84, 22.67], [4.04, 6.06, 23.99], [6.01, 7.16, 24.78], [0.43, 3.85, 44.63], [-1.55, 8.46, 44.46], [-1.75, 6.35, 44.53], [2.69, 9.81, 44.46], [0.45, 5.9, 44.25], [4.31, 8.63, 44.16], [6.14, 7.7, 44.52], [-5.39, 8.35, 44.05], [2.34, 3.32, 44.02], [0.39, 8.07, 44.01], [-0.71, 3.18, 42.96], [3.4, 7.8, 42.52], [-2.34, 8.35, 42.53], [-2.71, 4.01, 42.62], [-2.27, 6.09, 42.45], [-6.39, 11.74, 42.51], [-4.35, 6.38, 42.24], [-0.21, 5.3, 42.31], [1.19, 2.51, 42.32], [-4.49, 8.55, 42.13], [-7.55, 10.88, 40.87], [4.58, 8.64, 40.78], [-1.24, 2.44, 40.78], [2.13, 5.2, 40.56], [2.37, 11.55, 40.52], [-1.58, 8.74, 40.51], [2.68, 9.45, 40.46], [-1.92, 6.55, 40.29], [0.23, 6.0, 40.26], [-3.59, 9.43, 40.17], [-6.69, 11.71, 38.9], [-4.38, 6.51, 38.77], [5.02, 9.33, 38.75], [1.17, 2.61, 38.75], [-0.92, 2.86, 38.61], [-4.81, 8.58, 38.62], [-0.46, 4.91, 38.48], [7.16, 6.3, 38.48], [1.37, 6.84, 38.46], [-2.48, 5.76, 38.34], [4.37, 6.61, 37.05], [2.44, 11.37, 37.01], [-5.73, 11.97, 36.96], [-1.5, 6.87, 36.79], [4.4, 8.73, 36.73], [0.4, 5.91, 36.73], [2.31, 4.95, 36.67], [-1.44, 2.66, 36.49], [6.35, 6.1, 36.44], [-3.56, 5.21, 36.4], [-4.7, 8.88, 35.12], [-0.56, 4.97, 34.99], [1.64, 2.7, 34.97], [1.27, 6.91, 34.97], [-6.25, 11.78, 34.84], [-2.37, 6.06, 34.84], [-0.36, 0.74, 34.7], [3.77, 8.14, 34.7], [-2.79, 8.13, 34.68], [-0.48, 2.93, 34.55], [-3.57, 5.22, 33.27], [0.57, 5.81, 33.23], [-5.27, 8.07, 33.18], [6.12, 8.03, 33.01], [-1.59, 8.73, 32.95], [2.4, 3.09, 32.95], [-1.32, 6.62, 32.89], [-5.9, 12.21, 32.71], [4.23, 8.83, 32.67], [0.39, 3.77, 32.62], [-2.66, 6.06, 31.33], [-0.38, 0.89, 31.2], [0.98, 6.47, 31.12], [-2.81, 8.25, 31.19], [-4.9, 8.55, 31.08], [-0.82, 2.96, 31.02], [3.49, 7.74, 30.92], [3.19, 11.97, 30.93], [-2.65, 4.02, 30.92], [-6.46, 11.43, 30.74], [0.32, 3.82, 29.39], [-1.56, 8.53, 29.43], [-1.71, 6.31, 29.37], [2.35, 9.77, 29.13], [0.43, 5.9, 29.03], [4.36, 8.78, 29.1], [6.23, 7.79, 29.12], [-5.42, 8.45, 28.91], [2.36, 3.21, 28.68], [0.41, 8.03, 28.71], [-0.82, 3.25, 27.55], [3.3, 7.78, 27.56], [-2.66, 8.37, 27.65], [-2.72, 4.18, 27.52], [-2.36, 6.2, 27.28], [-6.4, 11.71, 27.27], [-4.49, 6.35, 27.21], [-0.22, 5.33, 26.92], [1.0, 2.34, 27.21], [-4.57, 8.49, 26.97], [0.43, 12.32, 44.63], [6.44, 5.63, 44.46], [-1.75, 14.81, 44.53], [-5.29, 12.63, 44.46], [0.45, 14.37, 44.25], [-3.67, 11.45, 44.16], [-1.84, 10.52, 44.52], [2.59, 5.53, 44.05], [2.34, 11.79, 44.02], [-7.6, 10.89, 44.01], [-0.71, 11.65, 42.96], [-4.58, 10.62, 42.52], [5.65, 5.52, 42.53], [-2.71, 12.48, 42.62], [-2.27, 14.56, 42.45], [1.59, 8.92, 42.51], [3.63, 3.56, 42.24], [-0.21, 13.77, 42.31], [1.19, 10.98, 42.32], [3.49, 5.73, 42.13], [0.43, 8.06, 40.87], [-3.4, 11.46, 40.78], [-1.24, 10.91, 40.78], [2.13, 13.67, 40.56], [2.37, 3.08, 40.52], [6.41, 5.92, 40.51], [-5.31, 12.28, 40.46], [-1.92, 15.02, 40.29], [0.23, 14.47, 40.26], [4.4, 6.61, 40.17], [1.29, 8.89, 38.9], [3.6, 3.68, 38.77], [-2.97, 12.15, 38.75], [1.17, 11.07, 38.75], [-0.92, 11.32, 38.61], [3.18, 5.76, 38.62], [-0.46, 13.38, 38.48], [-0.82, 9.12, 38.48], [-6.62, 9.67, 38.46], [-2.48, 14.23, 38.34], [-3.61, 9.43, 37.05], [2.44, 2.9, 37.01], [2.26, 9.15, 36.96], [-1.5, 15.34, 36.79], [-3.59, 11.55, 36.73], [0.4, 14.38, 36.73], [2.31, 13.41, 36.67], [-1.44, 11.13, 36.49], [-1.63, 8.92, 36.44], [-3.56, 13.68, 36.4], [3.29, 6.06, 35.12], [-0.56, 13.44, 34.99], [1.64, 11.17, 34.97], [-6.71, 9.73, 34.97], [1.73, 8.96, 34.84], [-2.37, 14.53, 34.84], [-0.36, 9.21, 34.7], [-4.21, 10.96, 34.7], [5.19, 5.31, 34.68], [-0.48, 11.4, 34.55], [-3.57, 13.69, 33.27], [0.57, 14.28, 33.23], [2.71, 5.25, 33.18], [-1.86, 10.85, 33.01], [6.39, 5.91, 32.95], [2.4, 11.55, 32.95], [-1.32, 15.08, 32.89], [2.09, 9.39, 32.71], [-3.75, 11.65, 32.67], [0.39, 12.24, 32.62], [-2.73, 14.51, 31.29], [-0.37, 9.33, 31.23], [1.03, 15.01, 31.22], [5.14, 5.41, 31.19], [3.05, 5.65, 31.01], [-0.8, 11.4, 31.03], [-4.46, 10.57, 30.94], [3.11, 3.42, 30.87], [-2.63, 12.44, 30.85], [1.5, 8.56, 30.75], [0.42, 12.24, 29.41], [6.41, 5.73, 29.43], [-1.76, 14.81, 29.39], [-5.42, 12.39, 29.06], [0.35, 14.4, 29.16], [-3.53, 11.4, 29.09], [-1.58, 10.58, 29.1], [2.57, 5.43, 28.89], [2.44, 11.83, 28.98], [-7.55, 10.86, 28.8], [-0.72, 11.83, 27.55], [-4.62, 10.63, 26.73], [5.63, 5.49, 27.46], [-2.66, 12.63, 27.72], [-2.25, 14.6, 27.19], [1.61, 8.92, 27.27], [3.62, 3.67, 27.04], [-0.15, 13.89, 27.19], [0.49, 10.5, 26.4], [3.65, 5.79, 27.09]], "relaxed_positions_A": [[-2.0, 8.88, 7.2], [-0.0, 10.0, 6.57], [3.99, 11.28, 8.63], [-2.0, 7.05, 8.74], [-1.99, 8.48, 10.73], [-3.99, 9.9, 10.69], [-3.99, 5.64, 12.7], [-2.0, 7.06, 12.7], [-2.0, 8.47, 14.7], [-3.99, 9.88, 14.7], [-3.99, 5.64, 16.7], [-2.0, 7.06, 16.7], [-2.0, 8.47, 18.69], [-3.99, 9.88, 18.69], [3.99, 11.28, 20.69], [-2.0, 7.05, 20.68], [-2.02, 8.53, 22.64], [-3.96, 9.96, 22.79], [-4.12, 6.05, 24.29], [-2.01, 7.12, 24.64], [-2.0, 14.53, 7.2], [-0.0, 15.65, 6.57], [-3.99, 11.28, 8.63], [-2.0, 12.7, 8.74], [-1.99, 14.12, 10.73], [3.99, 4.25, 10.69], [-3.99, 11.29, 12.7], [-2.0, 12.7, 12.7], [-2.0, 14.11, 14.7], [3.99, 4.23, 14.7], [-3.99, 11.29, 16.7], [-2.0, 12.7, 16.7], [-2.0, 14.11, 18.69], [3.99, 4.23, 18.69], [-4.01, 11.26, 20.74], [-2.01, 12.65, 20.64], [-1.99, 13.92, 22.7], [4.01, 4.16, 22.62], [-3.99, 11.36, 25.01], [-1.96, 12.66, 24.73], [1.99, 3.24, 7.2], [3.99, 4.36, 6.57], [0.0, 16.92, 8.63], [-5.99, 12.7, 8.74], [2.0, 2.83, 10.73], [0.0, 4.25, 10.69], [0.0, 0.0, 12.7], [2.0, 1.41, 12.7], [2.0, 2.82, 14.7], [0.0, 4.23, 14.7], [0.0, 0.0, 16.7], [2.0, 1.41, 16.7], [2.0, 2.82, 18.69], [0.0, 4.23, 18.69], [7.95, 5.68, 20.63], [1.98, 1.42, 20.67], [1.92, 2.86, 22.66], [-0.0, 4.33, 22.86], [-0.08, 0.34, 24.01], [-6.02, 12.66, 24.53], [1.99, 8.88, 7.2], [3.99, 10.0, 6.57], [0.0, 5.63, 8.63], [2.0, 7.05, 8.74], [2.0, 8.48, 10.73], [0.0, 9.9, 10.69], [0.0, 5.64, 12.7], [2.0, 7.06, 12.7], [2.0, 8.47, 14.7], [0.0, 9.88, 14.7], [0.0, 5.64, 16.7], [2.0, 7.06, 16.7], [2.0, 8.47, 18.69], [0.0, 9.88, 18.69], [-0.02, 5.62, 20.75], [2.0, 7.03, 20.69], [1.94, 8.44, 22.67], [0.01, 9.89, 22.72], [-0.02, 5.68, 25.03], [1.99, 7.08, 24.77], [-5.99, 8.88, 7.2], [-3.99, 10.0, 6.57], [0.0, 11.28, 8.63], [2.0, 12.7, 8.74], [-5.99, 8.48, 10.73], [0.0, 15.54, 10.69], [0.0, 11.29, 12.7], [2.0, 12.7, 12.7], [2.0, 14.11, 14.7], [0.0, 15.52, 14.7], [0.0, 11.29, 16.7], [2.0, 12.7, 16.7], [2.0, 14.11, 18.69], [0.0, 15.52, 18.69], [0.02, 11.28, 20.7], [2.0, 12.7, 20.67], [-5.93, 8.57, 22.59], [-0.08, 15.44, 22.53], [0.19, 11.3, 24.71], [1.95, 13.01, 24.64], [-2.0, 3.24, 7.2], [-0.0, 4.36, 6.57], [3.99, 5.63, 8.63], [5.99, 7.05, 8.74], [-1.99, 2.83, 10.73], [3.99, 9.9, 10.69], [3.99, 5.64, 12.7], [5.99, 7.06, 12.7], [5.99, 8.47, 14.7], [3.99, 9.88, 14.7], [3.99, 5.64, 16.7], [5.99, 7.06, 16.7], [-2.0, 2.82, 18.69], [3.99, 9.88, 18.69], [4.02, 5.65, 20.65], [5.97, 7.12, 20.73], [-1.97, 2.91, 22.77], [3.94, 9.87, 22.72], [4.04, 6.09, 23.97], [5.99, 7.17, 24.81], [0.44, 3.85, 44.58], [-1.54, 8.45, 44.41], [-1.74, 6.34, 44.48], [2.71, 9.8, 44.41], [0.46, 5.9, 44.2], [4.32, 8.63, 44.11], [6.15, 7.7, 44.46], [-5.38, 8.35, 44.0], [2.35, 3.32, 43.96], [0.4, 8.07, 43.95], [-0.69, 3.18, 42.9], [3.41, 7.8, 42.46], [-2.33, 8.34, 42.48], [-2.7, 4.01, 42.56], [-2.26, 6.09, 42.4], [-6.38, 11.74, 42.45], [-4.34, 6.38, 42.19], [-0.2, 5.3, 42.26], [1.2, 2.51, 42.27], [-4.48, 8.55, 42.07], [-7.54, 10.88, 40.82], [4.59, 8.64, 40.73], [-1.23, 2.44, 40.73], [2.14, 5.2, 40.51], [2.38, 11.55, 40.47], [-1.56, 8.74, 40.46], [2.69, 9.45, 40.4], [-1.9, 6.55, 40.24], [0.24, 6.0, 40.2], [-3.58, 9.43, 40.11], [-6.68, 11.71, 38.85], [-4.37, 6.51, 38.72], [5.03, 9.33, 38.7], [1.18, 2.61, 38.7], [-0.91, 2.86, 38.56], [-4.79, 8.58, 38.56], [-0.45, 4.91, 38.43], [7.17, 6.29, 38.42], [1.38, 6.84, 38.41], [-2.47, 5.76, 38.28], [4.38, 6.61, 37.0], [2.45, 11.36, 36.96], [-5.71, 11.97, 36.91], [-1.49, 6.87, 36.73], [4.41, 8.73, 36.67], [0.41, 5.91, 36.67], [2.32, 4.95, 36.62], [-1.43, 2.66, 36.44], [6.36, 6.1, 36.39], [-3.55, 5.21, 36.35], [-4.68, 8.88, 35.06], [-0.54, 4.97, 34.94], [1.65, 2.7, 34.92], [1.28, 6.91, 34.92], [-6.24, 11.78, 34.78], [-2.36, 6.06, 34.78], [-0.35, 0.74, 34.65], [3.78, 8.13, 34.65], [-2.78, 8.13, 34.63], [-0.47, 2.93, 34.5], [-3.56, 5.22, 33.22], [0.58, 5.81, 33.17], [-5.26, 8.07, 33.12], [6.13, 8.02, 32.95], [-1.58, 8.73, 32.89], [2.41, 3.09, 32.89], [-1.31, 6.61, 32.84], [-5.88, 12.21, 32.66], [4.24, 8.83, 32.61], [0.4, 3.77, 32.57], [-2.66, 6.06, 31.3], [-0.36, 0.88, 31.17], [1.02, 6.48, 31.09], [-2.8, 8.24, 31.16], [-4.88, 8.54, 31.04], [-0.82, 2.94, 31.0], [3.5, 7.74, 30.89], [3.2, 11.97, 30.89], [-2.64, 4.02, 30.88], [-6.45, 11.4, 30.72], [0.3, 3.82, 29.38], [-1.53, 8.52, 29.42], [-1.68, 6.32, 29.37], [2.38, 9.75, 29.1], [0.44, 5.9, 29.05], [4.37, 8.76, 29.09], [6.24, 7.77, 29.11], [-5.42, 8.41, 28.89], [2.34, 3.21, 28.71], [0.44, 8.02, 28.7], [-0.8, 3.25, 27.57], [3.32, 7.75, 27.56], [-2.64, 8.33, 27.66], [-2.7, 4.18, 27.55], [-2.34, 6.18, 27.31], [-6.38, 11.71, 27.3], [-4.47, 6.34, 27.17], [-0.23, 5.34, 26.94], [0.99, 2.33, 27.25], [-4.53, 8.48, 26.97], [0.44, 12.31, 44.58], [6.45, 5.63, 44.41], [-1.74, 14.81, 44.48], [-5.28, 12.63, 44.41], [0.46, 14.37, 44.2], [-3.66, 11.45, 44.11], [-1.83, 10.52, 44.46], [2.6, 5.53, 44.0], [2.35, 11.79, 43.96], [-7.59, 10.89, 43.95], [-0.69, 11.65, 42.9], [-4.57, 10.62, 42.46], [5.66, 5.52, 42.48], [-2.7, 12.48, 42.56], [-2.26, 14.56, 42.4], [1.61, 8.91, 42.45], [3.64, 3.56, 42.19], [-0.2, 13.77, 42.26], [1.2, 10.98, 42.27], [3.5, 5.73, 42.07], [0.45, 8.05, 40.82], [-3.39, 11.46, 40.73], [-1.23, 10.91, 40.73], [2.14, 13.67, 40.51], [2.38, 3.08, 40.47], [6.42, 5.92, 40.46], [-5.3, 12.27, 40.4], [-1.9, 15.02, 40.24], [0.24, 14.47, 40.2], [4.41, 6.6, 40.11], [1.31, 8.88, 38.85], [3.61, 3.68, 38.72], [-2.95, 12.15, 38.7], [1.18, 11.07, 38.7], [-0.91, 11.32, 38.56], [3.19, 5.75, 38.56], [-0.45, 13.38, 38.43], [-0.81, 9.12, 38.42], [-6.6, 9.66, 38.41], [-2.47, 14.23, 38.28], [-3.6, 9.43, 37.0], [2.45, 2.9, 36.96], [2.27, 9.15, 36.91], [-1.49, 15.34, 36.73], [-3.57, 11.55, 36.67], [0.41, 14.38, 36.67], [2.32, 13.41, 36.62], [-1.43, 11.13, 36.44], [-1.62, 8.92, 36.39], [-3.55, 13.68, 36.35], [3.3, 6.06, 35.06], [-0.54, 13.44, 34.94], [1.65, 11.17, 34.92], [-6.7, 9.73, 34.92], [1.74, 8.96, 34.78], [-2.36, 14.53, 34.78], [-0.35, 9.21, 34.65], [-4.2, 10.96, 34.65], [5.2, 5.31, 34.63], [-0.47, 11.4, 34.5], [-3.56, 13.69, 33.22], [0.58, 14.28, 33.17], [2.73, 5.25, 33.12], [-1.85, 10.85, 32.95], [6.4, 5.91, 32.89], [2.41, 11.55, 32.89], [-1.31, 15.08, 32.84], [2.1, 9.39, 32.66], [-3.74, 11.65, 32.61], [0.4, 12.23, 32.57], [-2.72, 14.51, 31.28], [-0.35, 9.32, 31.19], [1.06, 14.99, 31.17], [5.16, 5.41, 31.15], [3.08, 5.66, 30.99], [-0.8, 11.38, 31.01], [-4.45, 10.56, 30.92], [3.13, 3.43, 30.84], [-2.62, 12.45, 30.83], [1.52, 8.55, 30.72], [0.43, 12.22, 29.4], [6.44, 5.71, 29.42], [-1.72, 14.8, 29.39], [-5.42, 12.39, 29.06], [0.38, 14.38, 29.14], [-3.51, 11.45, 29.13], [-1.6, 10.57, 29.11], [2.55, 5.42, 28.89], [2.44, 11.81, 28.95], [-7.52, 10.84, 28.8], [-0.72, 11.8, 27.57], [-4.64, 10.6, 26.7], [5.63, 5.45, 27.47], [-2.65, 12.59, 27.68], [-2.26, 14.56, 27.23], [1.64, 8.9, 27.28], [3.62, 3.65, 27.1], [-0.19, 13.84, 27.21], [0.51, 10.49, 26.43], [3.65, 5.76, 27.11]], "largest_force_eV_per_A": 0.011}, "notes_on_the_results": {"known_limit": "Where our DFT code holds a lanthanide's 4f shell in the core, it uses pslibrary's PAW files with an added f projector. That projector was set by agreement with VASP, so a repeat in VASP isn't wholly independent. Our DFT code often warns that a k-mesh, which is shifted off Γ, lacks the crystal's symmetry. For 107 bulk crystals with that warning, the HSE06 gaps were within 0.1 eV of VASP's. Its effect on the slabs is untested. ", "warnings": ["In the slab of Lu₂O₃, the elements' potentials have shifted from the bulk's by amounts that differ by 0.29 eV, and their mean places its edges."]}, "run_times": ["structure search with the learned potential PET-MAD and D3 (320 atoms): 1,012 s on 16 vCPUs (AMD EPYC).", "r²SCAN+rVV10 potentials and edges of a bulk crystal in our DFT code (2 atoms): 5 s on 16 vCPUs (Intel Xeon).", "HSE06 band edges of a bulk crystal in our DFT code (2 atoms): 6 s on 16 vCPUs (AMD EPYC).", "r²SCAN+rVV10 potentials and edges of a bulk crystal in our DFT code (40 atoms): 13 s on 16 vCPUs (AMD EPYC).", "HSE06 band edges of a bulk crystal in our DFT code (40 atoms): 102 s on 60 vCPUs (AMD EPYC).", "r²SCAN+rVV10 relaxation of a slab in our DFT code, 4 runs (320 atoms): 5,553 to 8,080 s each on 60 vCPUs (AMD EPYC, Intel Xeon).", "r²SCAN+rVV10 single point of a slab in our DFT code, 2 runs (320 atoms): 1,697 to 3,555 s each on 60 vCPUs (AMD EPYC, Intel Xeon).", "r²SCAN+rVV10 relaxation of a slab in our DFT code (120 atoms): 78 s on 16 vCPUs (AMD EPYC).", "r²SCAN+rVV10 single point of a slab in our DFT code (120 atoms): 119 s on 16 vCPUs (AMD EPYC).", "r²SCAN+rVV10 relaxation of a slab in our DFT code, 2 runs (200 atoms): 1,992 to 2,205 s each on 16 vCPUs (AMD EPYC).", "r²SCAN+rVV10 single point of a slab in our DFT code, 2 runs (200 atoms): 633 to 642 s each on 16 vCPUs (AMD EPYC)."]}